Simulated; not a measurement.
{"formula": "Ba3Ag4Al4", "space_group": "Cmcm", "property": "orbital make-up of the electronic states", "method": {"name": "r²SCAN, with Löwdin's projections of the states", "program": "our DFT code", "known_error": "In our tests on 61 crystals, our DFT code and VASP agreed within 0.05 eV on a centre and 1 point on a share nine times in ten, but another choice of orbitals often changes a share by 10 to 60% of itself, and typically moves a centre by 0.1 eV, or by 0.3 for an early metal's d and 0.7 for a metal's p."}, "notes": ["Our DFT code projects the states on free atoms' orbitals, made orthogonal by Löwdin's method, and our own script averages over energy, so counts and shares are approximate.", "A shell's centre is the mean energy of the middle 80% of its filled states, over all its element's atoms, and its marks are the means around their 10% and 90% points. Its count includes its share of the bonds, so a formally empty shell has one too.", "Energies are from the Fermi level, and states are counted down to −12 eV, or −17 for Ba 5p and Al 3p. A shell may have gaps between its marks, so its centre is a mean and needn't be a level. Weight in a distant band can pull a mark far out, and the centre too.", "Densities of states are of both spins, and are converged to about 5%, except beside narrow peaks and in dips. Those at the Fermi level are averaged over about 0.1 eV, so beside a steep edge they take in its tail.", "The rest of the states lies in shells that aren't named, such as most elements' outer s, or in no orbital, as between the atoms. Most metals' empty p shells aren't projected on, so their neighbours' counts and shares take in part of that weight.", "The empty d shell of Ba is projected on for the shares, and not for the counts.", "The d shell of Ba is wide enough to take in part of the neighbours' states, so its weight at the Fermi level can be too high.", "These states are calculated without spin–orbit coupling, which would split Ba 5p."], "structure": {"cell": {"a": 10.662, "b": 8.505, "c": 12.833}, "sites": [["Ba", "4c", 0, 0.0775, 0.25], ["Ba", "8e", 0.2147, 0, 0], ["Ag", "8f", 0, 0.3679, 0.0755], ["Ag", "8g", 0.1969, 0.7562, 0.25], ["Al", "8f", 0, 0.3122, 0.6262], ["Al", "8g", 0.1284, 0.462, 0.25]], "relaxed_in": "r²SCAN", "starting_structure": "a guess, made by putting other elements into another crystal's structure, and relaxing or resizing it with learned potentials"}, "values": {"filled_shells": {"Ba 5p": {"electrons_per_atom": 6.0, "centre_eV": -14.33, "lower_mark_eV": -14.6, "upper_mark_eV": -14.1}, "Ag 4d": {"electrons_per_atom": 9.8, "centre_eV": -5.4, "lower_mark_eV": -6.1, "upper_mark_eV": -4.7}, "Al 3p": {"electrons_per_atom": 2.8, "centre_eV": -2.58, "lower_mark_eV": -6.7, "upper_mark_eV": -0.5}}, "states_at_the_fermi_level_per_eV_per_atom": 0.37, "mean_states_per_eV_per_atom_in_ranges_from_the_fermi_level": {"−1.5 to 0 eV": 0.44, "−0.3 to 0 eV": 0.35, "0 to 0.3 eV": 0.59, "0 to 1.5 eV": 0.54}, "shares_at_the_fermi_level_percent": {"Ba 5d": 48, "Al 3p": 31, "Ag 4d": 3, "the rest": 18}, "states_at_the_fermi_level_per_eV_per_atom_of_its_element": {"Ba 5d": 0.65, "Ag 4d": 0.032, "Al 3p": 0.31}}, "ground_state": {"method": "r²SCAN", "program": "our DFT code", "energy_above_hull_meV_per_atom": 15, "magnetic_order": "none"}, "notes_on_the_results": {"notes": ["Within 1.5 eV of the Fermi level the density of states, per eV and atom and averaged over about 0.1 eV, is highest (0.66) at +0.20 eV. Within 1.5 eV of the Fermi level it is lowest (0.31) at −0.10 eV."]}, "run_times": {"this_property": ["Our DFT code, r²SCAN single point with density of states, 2 runs (22 atoms, 108 k-points, 500-point k-mesh for the density of states): 49 to 92 s each on 16 vCPUs (AMD EPYC).", "Of these, the runs added for the analysis of the shells (methods run: r²SCAN) used 13 vCPU-minutes.", "Of these, the runs added for the analysis of the Fermi level (methods run: r²SCAN) used 25 vCPU-minutes.", "A calculation may also rest on runs that weren't added for it."]}}